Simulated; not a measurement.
{"series": "Paramagnetic pairs with N on a site of O in α-Al₂O₃, at the charge +2", "what_changes": "its partner (a small v is a vacancy)", "about": "These values are gathered from the members' own records, and the series may have further members that aren't given here. A pair of members is compared in the methods that have both. The methods disagree on it if two put it in opposite orders, each by more than any stated margin, and it's otherwise too close to tell if one is within that margin. Signs are counted likewise. A percentage is null where the mean size is within the margin. Agreement between methods doesn't show that they're right.", "quantities": [{"quantity": "the principal hyperfine coupling of ²⁷Al, for the shell and along the axis where it's largest in HSE06, in MHz", "methods_and_checks": ["These are calculated by DFT in VASP, in HSE06, a dielectric-dependent PBE0, r²SCAN and PBEsol, all at HSE06's static structure, with no spin–orbit coupling. Even in the hybrids, a small isotropic part can be off by tens of per cent or more for that reason, as each record's tests on radicals show. Each cell has one k-point. For the same spin density a coupling goes as 1/S. Against measured couplings, HSE06's median error in size was 7% for nuclei other than transition-metal guests' own, which passed our check, and 39% for those, which missed it: d³ and d⁵ ions were too small, and the d⁷ and d⁸ ions of Co, Ni and Cu too large."], "members": [{"member": "C_O, S = 1/2", "HSE06": 45.1, "DD-PBE0": 44.3, "r²SCAN": 41.0, "PBEsol": 52.6}, {"member": "Cu_i, S = 1", "note": "the PAW file's error in its metal's a is large", "HSE06": 8.85, "DD-PBE0": 8.58, "r²SCAN": 8.66, "PBEsol": 10.3}, {"member": "Ga_Al, S = 1/2", "HSE06": -20.4, "DD-PBE0": -21.3, "r²SCAN": -21.1, "PBEsol": -17.8}, {"member": "N_O, S = 1", "HSE06": 36.1, "DD-PBE0": 35.7, "r²SCAN": 35.7, "PBEsol": 38.8}, {"member": "v_O, S = 1/2", "HSE06": -33.2, "DD-PBE0": -34.3, "r²SCAN": -34.7, "PBEsol": -30.5}], "agreement": {"margin": 1.0, "all methods": {"on_each_member's_sign": {"agree": 5, "disagree": 0}, "on_each_pair's_order": {"agree": 10, "disagree": 0}}, "DD-PBE0 against HSE06": {"on_each_member's_sign": {"agree": 5, "disagree": 0}, "on_each_pair's_order": {"agree": 10, "disagree": 0}, "mean_difference": -0.694, "mean_absolute_difference_as_percent_of_the_mean_size": 2.4, "mean_absolute_difference_in_changes_between_members_as_percent_of_their_mean_size": 1.0}, "r²SCAN against HSE06": {"on_each_member's_sign": {"agree": 5, "disagree": 0}, "on_each_pair's_order": {"agree": 10, "disagree": 0}, "mean_difference": -1.38, "mean_absolute_difference_as_percent_of_the_mean_size": 4.8, "mean_absolute_difference_in_changes_between_members_as_percent_of_their_mean_size": 4.2}, "PBEsol against HSE06": {"on_each_member's_sign": {"agree": 5, "disagree": 0}, "on_each_pair's_order": {"agree": 10, "disagree": 0}, "mean_difference": 3.39, "mean_absolute_difference_as_percent_of_the_mean_size": 11.8, "mean_absolute_difference_in_changes_between_members_as_percent_of_their_mean_size": 5.7}}}, {"quantity": "the principal hyperfine coupling of ¹⁷O, for the shell and along the axis where it's largest in HSE06, in MHz", "methods_and_checks": ["These are calculated by DFT in VASP, in HSE06, a dielectric-dependent PBE0, r²SCAN and PBEsol, all at HSE06's static structure, with no spin–orbit coupling. Even in the hybrids, a small isotropic part can be off by tens of per cent or more for that reason, as each record's tests on radicals show. Each cell has one k-point. For the same spin density a coupling goes as 1/S. Against measured couplings, HSE06's median error in size was 7% for nuclei other than transition-metal guests' own, which passed our check, and 39% for those, which missed it: d³ and d⁵ ions were too small, and the d⁷ and d⁸ ions of Co, Ni and Cu too large."], "members": [{"member": "C_O, S = 1/2", "HSE06": -26.9, "DD-PBE0": -27.7, "r²SCAN": -33.2, "PBEsol": -22.4}, {"member": "Cu_i, S = 1", "note": "the PAW file's error in its metal's a is large", "HSE06": -48.1, "DD-PBE0": -47.8, "r²SCAN": -52.7, "PBEsol": -46.2}, {"member": "Ga_Al, S = 1/2", "HSE06": -41.8, "DD-PBE0": -41.1, "r²SCAN": -48.7, "PBEsol": -42.9}, {"member": "N_O, S = 1", "HSE06": -10.5, "DD-PBE0": -10.3, "r²SCAN": -12.2, "PBEsol": -11.5}, {"member": "v_O, S = 1/2", "HSE06": -23.6, "DD-PBE0": -23.8, "r²SCAN": -26.2, "PBEsol": -23.0}], "agreement": {"margin": 1.0, "all methods": {"on_each_member's_sign": {"agree": 5, "disagree": 0}, "on_each_pair's_order": {"agree": 9, "disagree": 0, "too_close_to_tell": 1}}, "DD-PBE0 against HSE06": {"on_each_member's_sign": {"agree": 5, "disagree": 0}, "on_each_pair's_order": {"agree": 10, "disagree": 0}, "mean_difference": 0.04, "mean_absolute_difference_as_percent_of_the_mean_size": 1.5, "mean_absolute_difference_in_changes_between_members_as_percent_of_their_mean_size": 3.7}, "r²SCAN against HSE06": {"on_each_member's_sign": {"agree": 5, "disagree": 0}, "on_each_pair's_order": {"agree": 10, "disagree": 0}, "mean_difference": -4.42, "mean_absolute_difference_as_percent_of_the_mean_size": 14.6, "mean_absolute_difference_in_changes_between_members_as_percent_of_their_mean_size": 15.1}, "PBEsol against HSE06": {"on_each_member's_sign": {"agree": 5, "disagree": 0}, "on_each_pair's_order": {"agree": 9, "disagree": 0, "too_close_to_tell": 1}, "mean_difference": 0.98, "mean_absolute_difference_as_percent_of_the_mean_size": 6.0, "mean_absolute_difference_in_changes_between_members_as_percent_of_their_mean_size": 15.1}}}]}